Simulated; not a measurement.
{"formula": "Ti3Te4Se2", "space_group": "P3m1", "property": "orbital make-up of the electronic states", "method": {"name": "r²SCAN+rVV10, with Löwdin's projections of the states", "program": "our DFT code", "known_error": "In our tests on 61 crystals, our DFT code and VASP agreed within 0.05 eV on a centre and 1 point on a share nine times in ten, but another choice of orbitals often changes a share by 10 to 60% of itself, and typically moves a centre by 0.1 eV, or by 0.3 for an early metal's d and 0.7 for a metal's p."}, "notes": ["Our DFT code projects the states on free atoms' orbitals, made orthogonal by Löwdin's method, and our own script averages over energy, so counts and shares are approximate.", "A shell's centre is the mean energy of the middle 80% of its filled states, over all its element's atoms, and its marks are the means around their 10% and 90% points. Its count includes its share of the bonds, so a formally empty shell has one too.", "Energies are from the Fermi level, and states are counted down to −17 eV. A shell may have gaps between its marks, so its centre is a mean and needn't be a level. Weight in a distant band can pull a mark far out, and the centre too.", "Densities of states are of both spins, and are converged to about 5%, except beside narrow peaks and in dips. Those at the Fermi level are averaged over about 0.1 eV, so beside a steep edge they take in its tail.", "The rest of the states lies in shells that aren't named, such as most elements' outer s, or in no orbital, as between the atoms. Most metals' empty p shells aren't projected on, so their neighbours' counts and shares take in part of that weight.", "These states are calculated without spin–orbit coupling, which would split Se 4p and Te 5p."], "values": {"filled_shells": {"Ti 3d": {"electrons_per_atom": 2.8, "centre_eV": -2.63, "lower_mark_eV": -6.2, "upper_mark_eV": -0.8}, "Te 5s": {"electrons_per_atom": 1.8, "centre_eV": -11.23, "lower_mark_eV": -12.0, "upper_mark_eV": -8.2}, "Te 5p": {"electrons_per_atom": 4.3, "centre_eV": -2.81, "lower_mark_eV": -4.8, "upper_mark_eV": -1.1}, "Se 4p": {"electrons_per_atom": 4.5, "centre_eV": -3.44, "lower_mark_eV": -4.9, "upper_mark_eV": -1.8}}, "states_at_the_fermi_level_per_eV_per_atom": 0.34, "mean_states_per_eV_per_atom_in_ranges_from_the_fermi_level": {"−1.5 to 0 eV": 0.41, "−0.3 to 0 eV": 0.2, "0 to 0.3 eV": 0.57, "0 to 1.5 eV": 1.15}, "shares_at_the_fermi_level_percent": {"Ti 3d": 76, "Te 5p": 13, "Se 4p": 7, "Te 5s": 1, "the rest": 4}, "states_at_the_fermi_level_per_eV_per_atom_of_its_element": {"Ti 3d": 0.78, "Te 5s": 0.005, "Te 5p": 0.1, "Se 4p": 0.1}}, "structure": {"cell": {"a": 3.694, "c": 19.586}, "sites": [["Ti", "1a", 0, 0, 0], ["Ti", "1a", 0, 0, 0.3209], ["Ti", "1a", 0, 0, 0.6468], ["Te", "1b", "1/3", "2/3", 0.089], ["Te", "1b", "1/3", "2/3", 0.4129], ["Te", "1b", "1/3", "2/3", 0.7388], ["Te", "1c", "2/3", "1/3", 0.9114], ["Se", "1c", "2/3", "1/3", 0.2503], ["Se", "1c", "2/3", "1/3", 0.5763]], "relaxed_in": "r²SCAN+rVV10", "starting_structure": "a guess, made by putting other elements into another crystal's structure, and relaxing or resizing it with learned potentials"}, "ground_state": {"method": "r²SCAN+rVV10", "program": "our DFT code", "energy_above_hull_meV_per_atom": 4, "magnetic_order": "none"}, "notes_on_the_results": {"notes": ["Within 1.5 eV of the Fermi level the density of states, per eV and atom and averaged over about 0.1 eV, is highest (2.23) at +1.35 eV. Within 1.5 eV of the Fermi level it is lowest (0.16) at −0.25 eV."]}, "run_times": {"this_property": ["Our DFT code, r²SCAN+rVV10 single point with density of states (9 atoms, 363 k-points, 1,764-point k-mesh for the density of states): 41 s on 16 vCPUs (AMD EPYC)."]}}